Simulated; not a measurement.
{"property": "nucleation of a metal on a surface: a small cluster, flat against heaped", "metal": "Mo", "atoms": 5, "substrate": "α-cristobalite SiO₂(101) with 4.9 F per nm²", "series": ["Mo clusters on α-cristobalite SiO₂(101) with 4.9 F per nm², by the number of atoms", "Clusters of 5 atoms on α-cristobalite SiO₂(101) with 4.9 F per nm², by the metal", "Clusters of 5 Mo atoms, by the substrate"], "slab": "The slab was cut from the bulk crystal, with two sheets of tetrahedra. Its lowest layers are held at the bulk's places, and their cut bonds are capped with H. Its top was annealed with the learned potential PET-MAD-S 1.6, and r²SCAN+rVV10 then chose among several forms. Its cell has 104 atoms.", "method": "Plane-wave PAW DFT, with a dipole correction, a 2×2 k-mesh and 0.03 eV of Gaussian smearing, from which the energies are extrapolated to none. r²SCAN+rVV10 (cutoff 570 eV) chose the structures. PBEsol (510 eV) and rev-vdW-DF2 (510 eV) relaxed those again wherever they give a value, with no wider search. All are on r²SCAN+rVV10's lattice. In the DFT code each final energy had a search for lower electronic states with collinear spins, which doesn't try every magnetic order. There is no spin–orbit, zero-point or thermal term, and no vibrations were calculated. The free atom is in each method's lowest state, which needn't be the real atom's.", "search": "The learned potentials PET-MAD-S v1.6.0 and PET-OMat-S v1.0.0 (with D3) and a third one relaxed 470 random, grown and altered starts, and any that split or came within 4.3 Å of its periodic image was dropped. r²SCAN+rVV10 at 450 eV on a 1×1 k-mesh shifted off Γ began to relax 24 of their low structures, and went on with 12, of which 3 had the full settings. A potential also chose some of the relaxations' steps, but every structure here ends on DFT's own forces (at most 0.06 eV/Å, or 0.08 in the other relaxed methods).", "definitions": "A cluster is heaped if an atom sits on top of others, or stands over 1.2 Å above one and clearly further from the slab, so an upright one counts. Any other is called flat, and can be tilted, puckered or even three-dimensional. Either may be a saddle. One under which a bond of the slab has parted counts apart, as reacted. Reactions, alloying and defects weren't searched for. But for their difference, the energies are of the lower of flat and heaped, and a positive binding is a gain.", "known_errors": "This method missed our own marks against measurements. In r²SCAN+rVV10, dimers' binding on metals had a median error of 47% (0.09 eV; always guessing the measured median gives 34%), too strong in 6 of 14, with the right sign in 10 of 11 changes over 0.1 eV. Lone atoms' binding, nearly all on metals, had a median error of 26% (0.53 eV; always guessing the measured median gives 15%), too strong in 21 of 26, with the right sign in 48 of 62 changes over 0.1 eV. Whether the flat cluster of six is the lower gave the observed wetting in 50 of 59 pairs, and wrongly said 'wets' in 9 and 'does not wet' in 0, while guessing that metals alone are wetted gets 50. No nitride, silica or passivated face was among these. A search of twice the effort from another seed, on 25 random pairs of this sort, ended over 0.1 eV lower for 8 of 129 structures and as much higher for 1 (by at most 1.2 eV, or 11% of that one's binding against free atoms). It found 6 forms that the first hadn't, and missed 3. With a denser mesh (and a metal one layer thicker) or a wider sheet, the binding per atom of 12 clusters of four against free atoms moved by at most 0.09 eV (2%). Heaped less flat moved by at most 0.11 eV (10% of its mean size), but for one case whose new search missed the lowest heap, by 2.0 eV.", "doubts": ["Some of these results are doubtful; see the notes after them."], "energies_eV": {"heaped less flat, for the whole cluster (positive if flat is lower)": {"r²SCAN+rVV10": -3.45}, "binding per atom, against lone adatoms": {"r²SCAN+rVV10": 2.49, "PBEsol": 3.82, "rev-vdW-DF2": 3.45}, "binding of the last atom, against a lone adatom": {"r²SCAN+rVV10": 3.62, "PBEsol": 5.18, "rev-vdW-DF2": 4.68}, "energy per atom over the bulk metal": {"r²SCAN+rVV10": 3.29, "PBEsol": 3.24, "rev-vdW-DF2": 3.11}, "binding per atom, against free atoms": {"r²SCAN+rVV10": 2.7, "PBEsol": 3.88, "rev-vdW-DF2": 3.65}, "binding against two clusters, of 3 and 2 atoms": {"r²SCAN+rVV10": 4.89, "PBEsol": 5.87, "rev-vdW-DF2": 5.24}}, "agreement_on_the_sign": {"binding per atom, against lone adatoms": "all 3 methods agree"}, "changes_of_form": ["In PBEsol the flat cluster became heaped.", "In rev-vdW-DF2 the flat cluster became heaped.", "Of the flat structures that r²SCAN+rVV10 followed, 8 became heaped. So the one that is given may be barely stable, or a saddle.", "The methods' values for the flat cluster are of unlike magnetic states, whose atoms' moments sum to 5.8 μB in r²SCAN+rVV10, 0.0 μB in PBEsol and 0.0 μB in rev-vdW-DF2."], "reacted_over_the_lowest_intact_in_r²SCAN+rVV10_eV": -0.79, "structures_in_r²SCAN+rVV10": {"surface_cell_ang": [[12.86, 0.0], [-2.05, 12.69]], "flat": {"shape": "planar", "raised_atoms": 0, "distances_between_neighbours_ang": [2.16, 2.26, 2.27, 2.32, 2.72, 2.98, 3.17], "each_atom's_nearest_in_the_slab_ang": ["F 3.21", "F 3.20", "F 3.57", "F 2.69", "F 2.96"], "heights_over_the_clean_slab's_highest_atom_but_H_ang": [1.7, 1.95, 2.17, 1.95, 1.77], "largest_move_of_a_slab_atom_but_H_ang": 0.12, "bader_charge_e": 0.22, "atoms'_Hirshfeld_moments_muB": [3.1, 3.4, -1.4, 2.4, -1.7], "moment_of_the_cell_muB": 6.0, "highest_filled_and_lowest_empty_level_on_the_mesh_from_the_vacuum_eV": [-4.13, -3.35], "binding_within_the_cluster_lifted_off_and_frozen_eV": 9.26, "binding_of_that_frozen_cluster_to_the_slab_eV": 0.77, "distance_to_its_periodic_image_ang": 8.5, "atoms_from_its_middle_ang": ["Mo 2.53 -1.20 -0.21", "Mo -0.85 2.22 0.04", "Mo 0.95 0.19 0.26", "Mo -0.62 -1.50 0.04", "Mo -2.01 0.28 -0.14"], "nearest_slab_atoms_ang": ["F -0.66 -3.35 -1.91", "F -4.36 -0.13 -1.88", "F 1.16 2.53 -2.42", "F 4.86 -0.73 -2.37"]}, "heaped": {"shape": "three-dimensional", "raised_atoms": 2, "distances_between_neighbours_ang": [2.2, 2.25, 2.28, 2.28, 2.41, 2.63, 2.69, 2.78, 2.84], "each_atom's_nearest_in_the_slab_ang": ["F 2.45", "F 4.47", "F 2.18", "F 4.07", "O 2.20, Si 2.50"], "heights_over_the_clean_slab's_highest_atom_but_H_ang": [1.21, 3.27, 1.36, 2.89, 0.72], "largest_move_of_a_slab_atom_but_H_ang": 1.51, "bader_charge_e": 1.0, "atoms'_Hirshfeld_moments_muB": [-0.1, 0.1, -0.2, 0.2, 0.1], "moment_of_the_cell_muB": 0.0, "highest_filled_and_lowest_empty_level_on_the_mesh_from_the_vacuum_eV": [-3.74, -3.01], "binding_within_the_cluster_lifted_off_and_frozen_eV": 10.89, "binding_of_that_frozen_cluster_to_the_slab_eV": 2.59, "distance_to_its_periodic_image_ang": 10.4, "atoms_from_its_middle_ang": ["Mo 1.10 -1.26 -0.68", "Mo 0.66 -0.38 1.38", "Mo -1.37 -0.38 -0.53", "Mo -0.98 1.15 1.00", "Mo 0.59 0.87 -1.17"], "nearest_slab_atoms_ang": ["F -2.36 -0.48 -2.47", "O 0.52 1.58 -3.25", "F 2.60 -2.82 -1.84", "Si -0.97 0.54 -3.10", "O 1.69 -1.58 -3.86"]}, "reacted": {"shape": "three-dimensional", "distances_between_neighbours_ang": [2.21, 2.22, 2.31, 2.36, 2.39, 2.68, 2.69, 2.82, 2.9], "each_atom's_nearest_in_the_slab_ang": ["O 2.36", "F 2.48", "F 1.90", "Si 4.29", "Si 3.05"], "heights_over_the_clean_slab's_highest_atom_but_H_ang": [0.89, 1.23, 0.88, 2.95, 1.62], "slab_bonds_parted": {"F–Si": 1}, "largest_move_of_a_slab_atom_but_H_ang": 2.74, "bader_charge_e": 1.26, "atoms'_Hirshfeld_moments_muB": [-0.3, 0.2, 0.0, 0.3, -0.2], "moment_of_the_cell_muB": 0.0, "highest_filled_and_lowest_empty_level_on_the_mesh_from_the_vacuum_eV": [-3.93, -2.84], "distance_to_its_periodic_image_ang": 10.0, "atoms_from_its_middle_ang": ["Mo 1.18 0.74 -0.63", "Mo 1.14 -1.44 -0.29", "Mo -1.18 -0.96 -0.64", "Mo 0.19 0.39 1.44", "Mo -1.34 1.27 0.11"], "nearest_slab_atoms_ang": ["F -2.56 -2.26 -0.54", "O 0.58 1.28 -2.85", "Si -0.81 0.28 -2.73", "F 2.58 -3.08 -1.47", "O 1.76 -1.85 -3.52", "F -0.77 -4.07 -1.93"]}}, "lone_adatom": {"binding_against_the_free_atom_eV": {"r²SCAN+rVV10": 0.21, "PBEsol": 0.06, "rev-vdW-DF2": 0.2}, "in_r²SCAN+rVV10": {"each_atom's_nearest_in_the_slab_ang": ["F 3.57"], "heights_over_the_clean_slab's_highest_atom_but_H_ang": [1.33], "largest_move_of_a_slab_atom_but_H_ang": 0.03, "bader_charge_e": 0.09, "atoms'_Hirshfeld_moments_muB": [5.8], "moment_of_the_cell_muB": 6.0, "highest_filled_and_lowest_empty_level_on_the_mesh_from_the_vacuum_eV": [-4.95, -2.34]}}, "free_atom's_unpaired_electrons": {"r²SCAN+rVV10": 6.0, "PBEsol": 6.0, "rev-vdW-DF2": 6.0, "HSE06+D3(BJ)": 6.0}, "bulk_metal_cohesive_energy_eV": {"r²SCAN+rVV10": 5.99, "PBEsol": 7.12, "rev-vdW-DF2": 6.76}, "clean_slab_in_r²SCAN+rVV10": {"band_edges_from_the_vacuum_on_a_2x2_mesh_through_Gamma_eV": [-9.39, -2.32]}, "other_runs": "Those of the lone adatom, the clean slab and the other references are in this pair's record of two atoms, and each smaller cluster's in its own.", "notes_on_the_results": {"doubts": ["With 1, 3, 4 and 5 Mo a reacted structure lies lower in r²SCAN+rVV10, so the intact ones that the energies use are only metastable."]}, "run_times": ["relaxations with a learned potential, and not DFT, 5 runs (109 atoms): 1 to 29 s each on one shared H100.", "search for a cluster's structures on the learned potential PET-MAD-S v1.6.0 (109 atoms): 803 s on 8 vCPUs (Intel Xeon).", "search for a cluster's structures on the learned potential PET-OMat-S v1.0.0 (109 atoms): 539 s on 8 vCPUs (Intel Xeon).", "r²SCAN+rVV10 points of a first look at a cluster, in the DFT code, 8 runs (109 atoms): 325 to 1,101 s each on 8 vCPUs (AMD EPYC, Intel Xeon).", "r²SCAN+rVV10 points of a first look at a cluster (first steps chosen on PET-OMat-S v1.0.0, corrected to them), in the DFT code, 11 runs (109 atoms): 317 to 467 s each on 8 vCPUs (AMD EPYC, Intel Xeon).", "r²SCAN+rVV10 points of a first look at a cluster (first steps chosen on PET-MAD-S v1.6.0, corrected to them), in the DFT code, 5 runs (109 atoms): 436 to 637 s each on 8 vCPUs (AMD EPYC, Intel Xeon).", "r²SCAN+rVV10 points that relax a cluster, in the DFT code, 5 runs (109 atoms): 351 to 2,556 s each on 8 vCPUs (AMD EPYC).", "r²SCAN+rVV10 points that relax a cluster (first steps chosen on PET-OMat-S v1.0.0, corrected to them), in the DFT code, 7 runs (109 atoms): 1,234 to 2,526 s each on 8 vCPUs (AMD EPYC, Intel Xeon).", "r²SCAN+rVV10 points that relax a cluster, with the search for lower states, in the DFT code, 2 runs (109 atoms): 949 to 2,290 s each on 16 vCPUs (AMD EPYC, Intel Xeon).", "r²SCAN+rVV10 points that relax a cluster, with the search for lower states (first steps chosen on PET-OMat-S v1.0.0, corrected to them), in the DFT code (109 atoms): 891 s on 16 vCPUs (AMD EPYC).", "PBEsol points that relax a cluster, with the search for lower states (first steps chosen on PET-OMat-S v1.0.0, corrected to them), in the DFT code (109 atoms): 1,499 s on 16 vCPUs (Intel Xeon).", "PBEsol points that relax a cluster, with the search for lower states, in the DFT code, 2 runs (109 atoms): 309 to 977 s each on 16 vCPUs (AMD EPYC, Intel Xeon).", "rev-vdW-DF2 points that relax a cluster, with the search for lower states (first steps chosen on PET-OMat-S v1.0.0, corrected to them), in the DFT code (109 atoms): 1,806 s on 16 vCPUs (Intel Xeon).", "rev-vdW-DF2 points that relax a cluster, with the search for lower states, in the DFT code, 2 runs (109 atoms): 471 to 1,756 s each on 16 vCPUs (AMD EPYC, Intel Xeon).", "r²SCAN+rVV10 single points of a cluster lifted off its slab, with the search for lower states, in the DFT code, 2 runs (5 atoms): 233 to 1,070 s each on 8 vCPUs (AMD EPYC, Intel Xeon)."]}